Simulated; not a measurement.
{"property": "segregation of a dopant, solute or vacancy to a planar fault", "host": "Ge", "host_structure": "diamond-cubic", "fault": "intrinsic stacking fault on (1 1 1)", "guest": "Ti on a site of Ge, neutral", "series": ["Guests on sites of Ge at the intrinsic stacking fault on (1 1 1) in diamond-cubic Ge"], "definition": "A segregation energy is that of the cell with the guest at a site, less that with it at the reference, 12.7 Å from the fault's middle. A negative one means that the fault binds the guest. The record is for this charge alone, which needn't be the stable one.", "method": "r²SCAN in VASP 6.6.1, with plane waves and PAW, in a fixed periodic cell of 192 sites, in which the faults lie 26 Å apart and the guest 13.9 Å from its images. The learned potential PET-MAD, which knows no charge, relaxed 20 starts, with the guest or its neighbours pushed off each site. r²SCAN relaxed every atom, from each ideal site, shaken and without symmetry. It took the PAW files Ge and Ti_sv, and our own optimiser moved the atoms. Any Bader charges are critic2's, on VASP's grid, and any moments are within the PAW spheres. The plane waves had a cutoff of 350 eV, with Gaussian smearing of 0.01 eV, and energies are taken to zero width. The k-mesh was 2×2×1, shifted off Γ. Each final structure was run with and without spin, unless it had closed shells and a gap of over 0.4 eV, and the lower state kept. HSE06 and PBEsol repeated the main sites as single points on r²SCAN's structures, at 350 and 350 eV. The structures were scaled by 1.004 for PBEsol, which brings the pure host to that functional's own volume. HSE06 began from r²SCAN's spin, at the one k-point (¼, ¼, ¼) and with a coarser grid for the orbitals, and its energies add r²SCAN's change from those to its own mesh and grid. There is no spin–orbit coupling, and no vibration or temperature. Neighbours are listed out to 3.00 Å, or to 1.22 times the nearest one's distance if that is more. The clean fault's and the perfect crystal's values are from smaller cells, with their own meshes and cutoffs.", "known_errors": "No segregation energy has been checked against a measurement. Wider or longer cells moved ten guests' energies by 0.003 eV (3%) on average, and at most by 0.019. A search with about three times the starts, and harder shakes, changed one of 32 cases drawn at random by over 0.01 eV: an interstitial H, by 0.08. None of those guests had a lone pair. Any checks and tests that are quoted were made in another program, our DFT code, on like cells. On 33 cases in semiconductors, the two programs' segregation energies differed on average by 0.005 eV (2%) in r²SCAN and 0.004 (2%) in HSE06, and at most by 0.04 of 1.5 eV.", "segregation_energy_on_the_site_nearest_the_fault's_middle_eV": {"r2SCAN": -0.177, "HSE06": -0.149, "PBEsol": -0.201}, "agreement": "The methods agree on the sign. They span 0.052, or 30% of their mean size.", "sites": [{"height_ang": -0.41, "segregation_energy_eV": {"r2SCAN": -0.177, "HSE06": -0.149, "PBEsol": -0.201}, "r2SCAN": {"without_the_guest": {"stacking": "hexagonal", "neighbours_ang": "3 Ge at 2.462, 1 Ge at 2.476"}, "neighbours_ang": "1 Ge at 2.518, 3 Ge at 2.527", "move_off_the_site_ang": 0.01, "bader_charge_e": 1.3, "gap_on_a_mesh_that_misses_the_band_edges_eV": 0.74}}, {"height_ang": -2.89, "segregation_energy_eV": {"r2SCAN": -0.126, "HSE06": -0.11, "PBEsol": -0.15}, "r2SCAN": {"without_the_guest": {"stacking": "hexagonal", "neighbours_ang": "3 Ge at 2.460, 1 Ge at 2.476"}, "neighbours_ang": "1 Ge at 2.504, 3 Ge at 2.526", "move_off_the_site_ang": 0.03, "bader_charge_e": 1.3, "gap_on_a_mesh_that_misses_the_band_edges_eV": 0.77}}, {"height_ang": -3.71, "segregation_energy_eV": {"r2SCAN": -0.057}, "r2SCAN": {"without_the_guest": {"stacking": "cubic", "neighbours_ang": "4 Ge at 2.460"}, "neighbours_ang": "3 Ge at 2.523, 1 Ge at 2.533", "move_off_the_site_ang": 0.05, "bader_charge_e": 1.3, "gap_on_a_mesh_that_misses_the_band_edges_eV": 0.65}}, {"height_ang": -10.27, "segregation_energy_eV": {"r2SCAN": -0.002}, "r2SCAN": {"without_the_guest": {"stacking": "cubic", "neighbours_ang": "4 Ge at 2.459"}, "neighbours_ang": "4 Ge at 2.521", "move_off_the_site_ang": 0.0, "bader_charge_e": 1.3, "gap_on_a_mesh_that_misses_the_band_edges_eV": 0.64}}, {"height_ang": -12.73, "role": "the reference", "stands_at_eV": 0.0, "r2SCAN": {"without_the_guest": {"stacking": "cubic", "neighbours_ang": "4 Ge at 2.459"}, "neighbours_ang": "4 Ge at 2.522", "move_off_the_site_ang": 0.0, "bader_charge_e": 1.3, "gap_on_a_mesh_that_misses_the_band_edges_eV": 0.65}}], "change_in_the_fault's_energy_for_each_percent_of_those_sites_mJ_per_m2": {"about": "It's an estimate for dilute guests spread at random, with no segregation. One part sums the energies on the 6 atomic planes of Ge nearest the fault, and is uncertain by about 0.3, from the reference alone. The other is from the clean fault's energies in our DFT code under biaxial strains of ±2%, as each per cent changes the lattice by +0.103%, taken as alike along all axes.", "r2SCAN": -7.3, "its_parts": {"from_the_sites": -8.2, "from_the_lattice": 1.0}}, "relaxation_volume_at_the_reference_from_the_cell's_pressure_r2SCAN_ang3": 7.1, "clean_fault_r2SCAN": {"energy_mJ_per_m2": 77.3, "expansion_along_the_normal_ang": 0.038, "volume_for_each_site_ang3": 22.94}, "perfect_crystal_r2SCAN": {"space_group": "Fd-3m (227)", "unstrained_cell_to_which_the_indices_refer": {"a_ang": 5.68, "b_ang": 5.68, "c_ang": 5.68, "alpha": 90.0, "beta": 90.0, "gamma": 90.0}, "bulk_modulus_at_fixed_shape_and_sites_GPa": 73, "unstrained_gap_on_its_own_denser_mesh_eV": 0.37}, "structures_r2SCAN": {"about": "The atoms are those nearest the guest, in Å from it, with z along the fault's normal.", "cell_ang": [[12.049, -6.957, 0.0], [0.0, 13.913, 0.0], [0.0, 0.0, 26.272]], "at_a_height_of_-0.41_ang": ["Ti 0.000 0.000 0.000", "Ge -0.004 -0.003 -2.518", "Ge 2.062 1.191 0.845", "Ge -0.003 -2.382 0.845", "Ge -2.064 1.188 0.844", "Ge 2.022 3.496 -0.005", "Ge 4.039 0.003 -0.006", "Ge 2.013 -3.504 -0.005", "Ge -2.028 3.495 -0.006", "Ge -2.019 -3.503 -0.005", "Ge -4.043 0.002 -0.006", "Ge 2.030 1.172 3.310", "Ge 2.012 1.161 -3.326", "Ge -0.002 -2.348 3.311", "Ge -2.033 1.171 3.311", "Ge -0.004 -2.331 -3.326", "Ge -2.020 1.162 -3.327", "Ge -0.001 -0.001 4.099"], "at_the_reference": ["Ti 0.000 0.000 0.000", "Ge 2.058 1.189 -0.844", "Ge -0.001 -2.376 -0.844", "Ge -2.058 1.188 -0.843", "Ge -0.001 0.000 2.523", "Ge 2.023 3.496 -0.004", "Ge 4.039 0.006 -0.004", "Ge -2.017 -3.500 -0.005", "Ge 2.014 -3.501 -0.005", "Ge -4.040 0.005 -0.005", "Ge 2.017 -1.164 3.302", "Ge -2.026 3.496 -0.005", "Ge -2.017 -1.164 3.304", "Ge -0.001 2.330 3.303", "Ge -0.001 -2.338 -3.300", "Ge -2.026 1.170 -3.299", "Ge 2.025 1.170 -3.300"]}, "run_times": ["r²SCAN relaxation of the perfect crystal, in VASP (2 atoms): 169 s on 16 vCPUs (AMD EPYC).", "r²SCAN relaxation of a fault, with single points of it and of the perfect crystal, in VASP (16 atoms): 243 s on 32 vCPUs (AMD EPYC).", "a search of a guest's sites and forms on the learned potential PET-MAD (192 atoms): 99 s on 16 vCPUs (AMD EPYC).", "r²SCAN runs of the wide cell without a guest, in VASP, 2 runs (192 atoms): 602 to 1,916 s each on 32 vCPUs (AMD EPYC, Intel Xeon).", "r²SCAN relaxation and single point of a guest at one site, in VASP, 5 runs (192 atoms): 1,900 to 2,660 s each on 32 vCPUs (AMD EPYC).", "HSE06 single points on r²SCAN's structures, in VASP, 3 runs (192 atoms): 3,065 to 3,718 s each on 32 vCPUs (AMD EPYC, Intel Xeon).", "PBEsol search for the perfect crystal's volume, in VASP (2 atoms): 15 s on 16 vCPUs (AMD EPYC).", "PBEsol single points on r²SCAN's structures, in VASP, 3 runs (192 atoms): 870 to 1,898 s each on 32 vCPUs (AMD EPYC, Intel Xeon)."]}